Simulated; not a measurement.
{"series": "On bare amorphous HfO₂, a reagent hands one Cl to one Hf atom, while the rest of it bonds to an O atom", "what_changes": "the reagent", "about": "These values are gathered from the members' own records, and the series may have further members that aren't given here. A pair of members is compared in the methods that have both. The methods disagree on it if two put it in opposite orders, each by more than any stated margin, and it's otherwise too close to tell if one is within that margin. Signs are counted likewise. A percentage is null where the mean size is within the margin. Agreement between methods doesn't show that they're right.", "quantities": [{"quantity": "the barrier from the lowest earlier minimum on the surface to the saddle, in eV", "methods_and_checks": ["A model of a step in thermal atomic layer etching. Materials and reagents are varied systematically, so this pair needn't be a known or workable etch. A star marks what is bound to the surface. Each gas is the one written molecule, though some would condense or form dimers, as those of Al and Ga do strongly. Plane-wave PAW DFT on slabs in the DFT code, with no zero-point terms. A learned potential proposed the structures, r²SCAN+rVV10 converged them, and any other method is a single point on those. This sort of step hasn't been checked against measurements on surfaces. RPBE has no dispersion term, so can put a state that dispersion binds, as it does a large adsorbed molecule, far too high. The methods' agreement is therefore also counted without it. A search with twice the effort and another seed led DFT to a highest saddle or a product over 0.1 eV lower in 8 of 28 repeated cases (by up to 1.19 eV), and to another sort of outcome in 3. On bare oxides alone, it found a lower one in 4 of 7. Products in which the halogen has also taken the site of one of the surface's O weren't sought, so the series leave out the few that turned up. "], "members": [{"member": "CCl₄", "note": "O* + CCl₄ → O–CCl₃* + Cl*. C goes to a bridging O of the same Hf atom. On its way CCl₃ is held as a cation, with a Bader charge of +0.6. Its own record lists a doubt.", "r²SCAN+rVV10": 0.64, "HSE06-D3(BJ)": 0.86, "rev-vdW-DF2": 0.62, "RPBE": 0.78}, {"member": "COCl₂", "note": "O* + COCl₂ → O–COCl* + Cl*. C goes to a bridging O that isn't bonded to that Hf atom. Its own record lists a doubt.", "r²SCAN+rVV10": 0.41, "HSE06-D3(BJ)": 0.47, "rev-vdW-DF2": 0.35, "RPBE": 0.27, "ωB97M-V": 0.54}, {"member": "NbCl₅", "note": "O* + NbCl₅ → O–NbCl₄* + Cl*. Nb goes to a bridging O that isn't bonded to that Hf atom. A path with no barrier was found."}, {"member": "PCl₃", "note": "O* + PCl₃ → O–PCl₂* + Cl*. P goes to a bridging O that isn't bonded to that Hf atom. A path with no barrier was found."}, {"member": "SOCl₂", "note": "O* + SOCl₂ → O–SOCl* + Cl*. S goes to a bridging O that isn't bonded to that Hf atom. A path with no barrier was found."}, {"member": "SO₂Cl₂", "note": "O* + SO₂Cl₂ → O–SO₂Cl* + Cl*. S goes to a bridging O that isn't bonded to that Hf atom. Its own record lists a doubt.", "r²SCAN+rVV10": 0.37, "HSE06-D3(BJ)": 0.52, "rev-vdW-DF2": 0.43, "RPBE": 0.76, "ωB97M-V": 0.6}], "agreement": {"margin": 0.03, "all methods but RPBE": {"on_each_member's_sign": {"agree": 3, "disagree": 0}, "on_each_pair's_order": {"agree": 2, "disagree": 1}}, "all methods": {"on_each_member's_sign": {"agree": 3, "disagree": 0}, "on_each_pair's_order": {"agree": 1, "disagree": 1, "too_close_to_tell": 1}}, "HSE06-D3(BJ) against r²SCAN+rVV10": {"on_each_member's_sign": {"agree": 3, "disagree": 0}, "on_each_pair's_order": {"agree": 2, "disagree": 1}, "mean_difference": 0.143, "mean_absolute_difference_as_percent_of_the_mean_size": 30.3, "mean_absolute_difference_in_changes_between_members_as_percent_of_their_mean_size": 59.3}, "rev-vdW-DF2 against r²SCAN+rVV10": {"on_each_member's_sign": {"agree": 3, "disagree": 0}, "on_each_pair's_order": {"agree": 2, "disagree": 1}, "mean_difference": -0.00667, "mean_absolute_difference_as_percent_of_the_mean_size": 9.9, "mean_absolute_difference_in_changes_between_members_as_percent_of_their_mean_size": 44.4}, "ωB97M-V against r²SCAN+rVV10": {"on_each_member's_sign": {"agree": 2, "disagree": 0}, "on_each_pair's_order": {"agree": 0, "disagree": 1}, "mean_difference": 0.18, "mean_absolute_difference_as_percent_of_the_mean_size": 46.2, "mean_absolute_difference_in_changes_between_members_as_percent_of_their_mean_size": 250.0}, "RPBE against r²SCAN+rVV10": {"on_each_member's_sign": {"agree": 3, "disagree": 0}, "on_each_pair's_order": {"agree": 1, "disagree": 1, "too_close_to_tell": 1}, "mean_difference": 0.13, "mean_absolute_difference_as_percent_of_the_mean_size": 47.2, "mean_absolute_difference_in_changes_between_members_as_percent_of_their_mean_size": 196.3}}}, {"quantity": "the largest rise on the whole way from the reactants to the products, any desorption included, in eV", "methods_and_checks": ["A model of a step in thermal atomic layer etching. Materials and reagents are varied systematically, so this pair needn't be a known or workable etch. A star marks what is bound to the surface. Each gas is the one written molecule, though some would condense or form dimers, as those of Al and Ga do strongly. Plane-wave PAW DFT on slabs in the DFT code, with no zero-point terms. A learned potential proposed the structures, r²SCAN+rVV10 converged them, and any other method is a single point on those. This sort of step hasn't been checked against measurements on surfaces. RPBE has no dispersion term, so can put a state that dispersion binds, as it does a large adsorbed molecule, far too high. The methods' agreement is therefore also counted without it. A search with twice the effort and another seed led DFT to a highest saddle or a product over 0.1 eV lower in 8 of 28 repeated cases (by up to 1.19 eV), and to another sort of outcome in 3. On bare oxides alone, it found a lower one in 4 of 7. Products in which the halogen has also taken the site of one of the surface's O weren't sought, so the series leave out the few that turned up. "], "members": [{"member": "CCl₄", "note": "O* + CCl₄ → O–CCl₃* + Cl*. C goes to a bridging O of the same Hf atom. On its way CCl₃ is held as a cation, with a Bader charge of +0.6. Its own record lists a doubt.", "r²SCAN+rVV10": 0.64, "HSE06-D3(BJ)": 0.86, "rev-vdW-DF2": 0.62, "RPBE": 1.15}, {"member": "COCl₂", "note": "O* + COCl₂ → O–COCl* + Cl*. C goes to a bridging O that isn't bonded to that Hf atom. Its own record lists a doubt.", "r²SCAN+rVV10": 0.41, "HSE06-D3(BJ)": 0.47, "rev-vdW-DF2": 0.35, "RPBE": 0.27, "ωB97M-V": 0.54}, {"member": "NbCl₅", "note": "O* + NbCl₅ → O–NbCl₄* + Cl*. Nb goes to a bridging O that isn't bonded to that Hf atom. A path with no barrier was found. The rise from the adsorbed complex is unknown."}, {"member": "PCl₃", "note": "O* + PCl₃ → O–PCl₂* + Cl*. P goes to a bridging O that isn't bonded to that Hf atom. No saddle was found on its path. Its own record lists a doubt.", "r²SCAN+rVV10": 0.0}, {"member": "SOCl₂", "note": "O* + SOCl₂ → O–SOCl* + Cl*. S goes to a bridging O that isn't bonded to that Hf atom. A path with no barrier was found. The rise from the adsorbed complex is unknown."}, {"member": "SO₂Cl₂", "note": "O* + SO₂Cl₂ → O–SO₂Cl* + Cl*. S goes to a bridging O that isn't bonded to that Hf atom. Its own record lists a doubt.", "r²SCAN+rVV10": 0.37, "HSE06-D3(BJ)": 0.52, "rev-vdW-DF2": 0.43, "RPBE": 0.92, "ωB97M-V": 0.6}], "agreement": {"margin": 0.03, "all methods but RPBE": {"on_each_member's_sign": {"agree": 3, "disagree": 0}, "on_each_pair's_order": {"agree": 2, "disagree": 1}}, "all methods": {"on_each_member's_sign": {"agree": 3, "disagree": 0}, "on_each_pair's_order": {"agree": 2, "disagree": 1}}, "HSE06-D3(BJ) against r²SCAN+rVV10": {"on_each_member's_sign": {"agree": 3, "disagree": 0}, "on_each_pair's_order": {"agree": 2, "disagree": 1}, "mean_difference": 0.143, "mean_absolute_difference_as_percent_of_the_mean_size": 30.3, "mean_absolute_difference_in_changes_between_members_as_percent_of_their_mean_size": 59.3}, "rev-vdW-DF2 against r²SCAN+rVV10": {"on_each_member's_sign": {"agree": 3, "disagree": 0}, "on_each_pair's_order": {"agree": 2, "disagree": 1}, "mean_difference": -0.00667, "mean_absolute_difference_as_percent_of_the_mean_size": 9.9, "mean_absolute_difference_in_changes_between_members_as_percent_of_their_mean_size": 44.4}, "ωB97M-V against r²SCAN+rVV10": {"on_each_member's_sign": {"agree": 2, "disagree": 0}, "on_each_pair's_order": {"agree": 0, "disagree": 1}, "mean_difference": 0.18, "mean_absolute_difference_as_percent_of_the_mean_size": 46.2, "mean_absolute_difference_in_changes_between_members_as_percent_of_their_mean_size": 250.0}, "RPBE against r²SCAN+rVV10": {"on_each_member's_sign": {"agree": 3, "disagree": 0}, "on_each_pair's_order": {"agree": 2, "disagree": 1}, "mean_difference": 0.307, "mean_absolute_difference_as_percent_of_the_mean_size": 84.5, "mean_absolute_difference_in_changes_between_members_as_percent_of_their_mean_size": 255.6}}}, {"quantity": "the saddle's energy from the gas, in eV", "methods_and_checks": ["A model of a step in thermal atomic layer etching. Materials and reagents are varied systematically, so this pair needn't be a known or workable etch. A star marks what is bound to the surface. Each gas is the one written molecule, though some would condense or form dimers, as those of Al and Ga do strongly. Plane-wave PAW DFT on slabs in the DFT code, with no zero-point terms. A learned potential proposed the structures, r²SCAN+rVV10 converged them, and any other method is a single point on those. This sort of step hasn't been checked against measurements on surfaces. RPBE has no dispersion term, so can put a state that dispersion binds, as it does a large adsorbed molecule, far too high. The methods' agreement is therefore also counted without it. A search with twice the effort and another seed led DFT to a highest saddle or a product over 0.1 eV lower in 8 of 28 repeated cases (by up to 1.19 eV), and to another sort of outcome in 3. On bare oxides alone, it found a lower one in 4 of 7. Products in which the halogen has also taken the site of one of the surface's O weren't sought, so the series leave out the few that turned up. "], "members": [{"member": "CCl₄", "note": "O* + CCl₄ → O–CCl₃* + Cl*. C goes to a bridging O of the same Hf atom. On its way CCl₃ is held as a cation, with a Bader charge of +0.6. Its own record lists a doubt.", "r²SCAN+rVV10": -0.27, "HSE06-D3(BJ)": -0.12, "rev-vdW-DF2": -0.1, "RPBE": 1.15}, {"member": "COCl₂", "note": "O* + COCl₂ → O–COCl* + Cl*. C goes to a bridging O that isn't bonded to that Hf atom. Its own record lists a doubt.", "r²SCAN+rVV10": -0.7, "HSE06-D3(BJ)": -0.63, "rev-vdW-DF2": -0.55, "RPBE": 0.29, "ωB97M-V": -0.61}, {"member": "NbCl₅", "note": "O* + NbCl₅ → O–NbCl₄* + Cl*. Nb goes to a bridging O that isn't bonded to that Hf atom. A path with no barrier was found."}, {"member": "PCl₃", "note": "O* + PCl₃ → O–PCl₂* + Cl*. P goes to a bridging O that isn't bonded to that Hf atom. A path with no barrier was found."}, {"member": "SOCl₂", "note": "O* + SOCl₂ → O–SOCl* + Cl*. S goes to a bridging O that isn't bonded to that Hf atom. A path with no barrier was found."}, {"member": "SO₂Cl₂", "note": "O* + SO₂Cl₂ → O–SO₂Cl* + Cl*. S goes to a bridging O that isn't bonded to that Hf atom. Its own record lists a doubt.", "r²SCAN+rVV10": -0.64, "HSE06-D3(BJ)": -0.6, "rev-vdW-DF2": -0.36, "RPBE": 0.92, "ωB97M-V": -0.53}], "agreement": {"margin": 0.03, "all methods but RPBE": {"on_each_member's_sign": {"agree": 3, "disagree": 0}, "on_each_pair's_order": {"agree": 2, "disagree": 0, "too_close_to_tell": 1}}, "all methods": {"on_each_member's_sign": {"agree": 0, "disagree": 3}, "on_each_pair's_order": {"agree": 2, "disagree": 0, "too_close_to_tell": 1}}, "HSE06-D3(BJ) against r²SCAN+rVV10": {"on_each_member's_sign": {"agree": 3, "disagree": 0}, "on_each_pair's_order": {"agree": 2, "disagree": 0, "too_close_to_tell": 1}, "mean_difference": 0.0867, "mean_absolute_difference_as_percent_of_the_mean_size": 16.1, "mean_absolute_difference_in_changes_between_members_as_percent_of_their_mean_size": 25.6}, "rev-vdW-DF2 against r²SCAN+rVV10": {"on_each_member's_sign": {"agree": 3, "disagree": 0}, "on_each_pair's_order": {"agree": 3, "disagree": 0}, "mean_difference": 0.2, "mean_absolute_difference_as_percent_of_the_mean_size": 37.3, "mean_absolute_difference_in_changes_between_members_as_percent_of_their_mean_size": 30.2}, "ωB97M-V against r²SCAN+rVV10": {"on_each_member's_sign": {"agree": 2, "disagree": 0}, "on_each_pair's_order": {"agree": 1, "disagree": 0}, "mean_difference": 0.1, "mean_absolute_difference_as_percent_of_the_mean_size": 14.9, "mean_absolute_difference_in_changes_between_members_as_percent_of_their_mean_size": 33.3}, "RPBE against r²SCAN+rVV10": {"on_each_member's_sign": {"agree": 0, "disagree": 3}, "on_each_pair's_order": {"agree": 3, "disagree": 0}, "mean_difference": 1.32, "mean_absolute_difference_as_percent_of_the_mean_size": 246.6, "mean_absolute_difference_in_changes_between_members_as_percent_of_their_mean_size": 132.6}}}, {"quantity": "the adsorption energy, in eV", "methods_and_checks": ["A model of a step in thermal atomic layer etching. Materials and reagents are varied systematically, so this pair needn't be a known or workable etch. A star marks what is bound to the surface. Each gas is the one written molecule, though some would condense or form dimers, as those of Al and Ga do strongly. Plane-wave PAW DFT on slabs in the DFT code, with no zero-point terms. A learned potential proposed the structures, r²SCAN+rVV10 converged them, and any other method is a single point on those. This sort of step hasn't been checked against measurements on surfaces. RPBE has no dispersion term, so can put a state that dispersion binds, as it does a large adsorbed molecule, far too high. The methods' agreement is therefore also counted without it. A search with twice the effort and another seed led DFT to a highest saddle or a product over 0.1 eV lower in 8 of 28 repeated cases (by up to 1.19 eV), and to another sort of outcome in 3. On bare oxides alone, it found a lower one in 4 of 7. Products in which the halogen has also taken the site of one of the surface's O weren't sought, so the series leave out the few that turned up. "], "members": [{"member": "CCl₄", "note": "O* + CCl₄ → O–CCl₃* + Cl*. Its own record lists a doubt.", "r²SCAN+rVV10": -0.91, "HSE06-D3(BJ)": -0.98, "rev-vdW-DF2": -0.72, "RPBE": 0.36}, {"member": "COCl₂", "note": "O* + COCl₂ → O–COCl* + Cl*. Its own record lists a doubt.", "r²SCAN+rVV10": -1.12, "HSE06-D3(BJ)": -1.1, "rev-vdW-DF2": -0.9, "RPBE": 0.01, "ωB97M-V": -1.15}, {"member": "NbCl₅", "note": "O* + NbCl₅ → O–NbCl₄* + Cl*. The gas is bound as an adduct, by its Nb to the surface's O. Its own record lists a doubt.", "r²SCAN+rVV10": -3.34, "HSE06-D3(BJ)": -3.65, "rev-vdW-DF2": -2.83, "RPBE": -0.98, "ωB97M-V": -3.58}, {"member": "SOCl₂", "note": "O* + SOCl₂ → O–SOCl* + Cl*. Its own record lists a doubt.", "r²SCAN+rVV10": -1.41, "HSE06-D3(BJ)": -1.46, "rev-vdW-DF2": -1.23, "RPBE": -0.36, "ωB97M-V": -1.44}, {"member": "SO₂Cl₂", "note": "O* + SO₂Cl₂ → O–SO₂Cl* + Cl*. Its own record lists a doubt.", "r²SCAN+rVV10": -1.01, "HSE06-D3(BJ)": -1.12, "rev-vdW-DF2": -0.79, "RPBE": 0.16, "ωB97M-V": -1.13}], "agreement": {"margin": 0.03, "all methods but RPBE": {"on_each_member's_sign": {"agree": 5, "disagree": 0}, "on_each_pair's_order": {"agree": 9, "disagree": 0, "too_close_to_tell": 1}}, "all methods": {"on_each_member's_sign": {"agree": 2, "disagree": 2, "too_close_to_tell": 1}, "on_each_pair's_order": {"agree": 9, "disagree": 0, "too_close_to_tell": 1}}, "HSE06-D3(BJ) against r²SCAN+rVV10": {"on_each_member's_sign": {"agree": 5, "disagree": 0}, "on_each_pair's_order": {"agree": 9, "disagree": 0, "too_close_to_tell": 1}, "mean_difference": -0.104, "mean_absolute_difference_as_percent_of_the_mean_size": 7.2, "mean_absolute_difference_in_changes_between_members_as_percent_of_their_mean_size": 13.7}, "rev-vdW-DF2 against r²SCAN+rVV10": {"on_each_member's_sign": {"agree": 5, "disagree": 0}, "on_each_pair's_order": {"agree": 10, "disagree": 0}, "mean_difference": 0.264, "mean_absolute_difference_as_percent_of_the_mean_size": 16.9, "mean_absolute_difference_in_changes_between_members_as_percent_of_their_mean_size": 13.1}, "ωB97M-V against r²SCAN+rVV10": {"on_each_member's_sign": {"agree": 4, "disagree": 0}, "on_each_pair's_order": {"agree": 5, "disagree": 0, "too_close_to_tell": 1}, "mean_difference": -0.105, "mean_absolute_difference_as_percent_of_the_mean_size": 6.1, "mean_absolute_difference_in_changes_between_members_as_percent_of_their_mean_size": 9.9}, "RPBE against r²SCAN+rVV10": {"on_each_member's_sign": {"agree": 2, "disagree": 2, "too_close_to_tell": 1}, "on_each_pair's_order": {"agree": 10, "disagree": 0}, "mean_difference": 1.4, "mean_absolute_difference_as_percent_of_the_mean_size": 89.6, "mean_absolute_difference_in_changes_between_members_as_percent_of_their_mean_size": 52.5}}}, {"quantity": "the reaction energy, in eV", "methods_and_checks": ["A model of a step in thermal atomic layer etching. Materials and reagents are varied systematically, so this pair needn't be a known or workable etch. A star marks what is bound to the surface. Each gas is the one written molecule, though some would condense or form dimers, as those of Al and Ga do strongly. Plane-wave PAW DFT on slabs in the DFT code, with no zero-point terms. A learned potential proposed the structures, r²SCAN+rVV10 converged them, and any other method is a single point on those. This sort of step hasn't been checked against measurements on surfaces. RPBE has no dispersion term, so can put a state that dispersion binds, as it does a large adsorbed molecule, far too high. The methods' agreement is therefore also counted without it. A search with twice the effort and another seed led DFT to a highest saddle or a product over 0.1 eV lower in 8 of 28 repeated cases (by up to 1.19 eV), and to another sort of outcome in 3. On bare oxides alone, it found a lower one in 4 of 7. Products in which the halogen has also taken the site of one of the surface's O weren't sought, so the series leave out the few that turned up. "], "members": [{"member": "CCl₄", "note": "O* + CCl₄ → O–CCl₃* + Cl*. In its product 2 of the slab's own bonds to O have also parted. It's to the lowest product that was found, and not the path's own. In that product the ligand is mainly on another metal atom than the reacting one. Its own record lists a doubt.", "r²SCAN+rVV10": -3.47, "HSE06-D3(BJ)": -3.57, "rev-vdW-DF2": -3.01, "RPBE": -1.89}, {"member": "COCl₂", "note": "O* + COCl₂ → O–COCl* + Cl*. It's to the lowest product that was found, and not the path's own. Its own record lists a doubt.", "r²SCAN+rVV10": -3.86, "HSE06-D3(BJ)": -3.97, "rev-vdW-DF2": -3.35, "RPBE": -2.35, "ωB97M-V": -3.97}, {"member": "NbCl₅", "note": "O* + NbCl₅ → O–NbCl₄* + Cl*. It's to the lowest product that was found, and not the path's own. In that product the ligand is mainly on another metal atom than the reacting one. Its own record lists a doubt.", "r²SCAN+rVV10": -3.88, "HSE06-D3(BJ)": -4.22, "rev-vdW-DF2": -3.31, "RPBE": -1.51, "ωB97M-V": -4.14}, {"member": "PCl₃", "note": "O* + PCl₃ → O–PCl₂* + Cl*. It's to the lowest product that was found, and not the path's own. Its own record lists a doubt.", "r²SCAN+rVV10": -3.57, "HSE06-D3(BJ)": -3.72, "rev-vdW-DF2": -3.12, "RPBE": -1.84, "ωB97M-V": -3.71}, {"member": "SOCl₂", "note": "O* + SOCl₂ → O–SOCl* + Cl*. In its lowest product a second ligand has largely left too, so its value isn't this step's."}, {"member": "SO₂Cl₂", "note": "O* + SO₂Cl₂ → O–SO₂Cl* + Cl*. It's to the lowest product that was found, and not the path's own. Its own record lists a doubt.", "r²SCAN+rVV10": -3.98, "HSE06-D3(BJ)": -4.19, "rev-vdW-DF2": -3.38, "RPBE": -2.19, "ωB97M-V": -4.22}], "agreement": {"margin": 0.03, "all methods but RPBE": {"on_each_member's_sign": {"agree": 5, "disagree": 0}, "on_each_pair's_order": {"agree": 7, "disagree": 1, "too_close_to_tell": 2}}, "all methods": {"on_each_member's_sign": {"agree": 5, "disagree": 0}, "on_each_pair's_order": {"agree": 4, "disagree": 5, "too_close_to_tell": 1}}, "HSE06-D3(BJ) against r²SCAN+rVV10": {"on_each_member's_sign": {"agree": 5, "disagree": 0}, "on_each_pair's_order": {"agree": 8, "disagree": 0, "too_close_to_tell": 2}, "mean_difference": -0.182, "mean_absolute_difference_as_percent_of_the_mean_size": 4.9, "mean_absolute_difference_in_changes_between_members_as_percent_of_their_mean_size": 43.6}, "rev-vdW-DF2 against r²SCAN+rVV10": {"on_each_member's_sign": {"agree": 5, "disagree": 0}, "on_each_pair's_order": {"agree": 8, "disagree": 0, "too_close_to_tell": 2}, "mean_difference": 0.518, "mean_absolute_difference_as_percent_of_the_mean_size": 13.8, "mean_absolute_difference_in_changes_between_members_as_percent_of_their_mean_size": 30.8}, "ωB97M-V against r²SCAN+rVV10": {"on_each_member's_sign": {"agree": 4, "disagree": 0}, "on_each_pair's_order": {"agree": 5, "disagree": 0, "too_close_to_tell": 1}, "mean_difference": -0.188, "mean_absolute_difference_as_percent_of_the_mean_size": 4.9, "mean_absolute_difference_in_changes_between_members_as_percent_of_their_mean_size": 44.0}, "RPBE against r²SCAN+rVV10": {"on_each_member's_sign": {"agree": 5, "disagree": 0}, "on_each_pair's_order": {"agree": 5, "disagree": 4, "too_close_to_tell": 1}, "mean_difference": 1.8, "mean_absolute_difference_as_percent_of_the_mean_size": 47.9, "mean_absolute_difference_in_changes_between_members_as_percent_of_their_mean_size": 145.1}}}]}